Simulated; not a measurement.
{"formula": "La2Mo3O12", "space_group": "P-42_1m", "property": "elastic stiffness", "method": {"name": "r²SCAN, from the stresses under strains of about 1% with the atoms relaxed, at 0 K", "program": "dft", "known_error": "In our tests of r²SCAN on semiconductors and insulators without moments, the bulk modulus was typically 6% from the measured one (167 crystals), and the shear modulus 4%, mostly too high (57)."}, "notes": ["The constants are the independent ones, in Voigt's notation, with x along a and y in the plane of a and b.", "The first three moduli are a polycrystal's, as Hill's means of Reuss's and Voigt's bounds, and they give the sound speeds and the Debye temperature. The hydrostatic bulk modulus is a single crystal's, in the limit of zero pressure. The minimum conductivity is Cahill's estimate of what vibrations alone would carry in the same solid fully disordered, at high temperature, and isn't the crystal's.", "An elastically stable crystal can still have unstable vibrations.", "The remaining notes are on the crystal's structure and ground state.", "In a wide-gap oxide of Ti, V, Nb, Ta, Mo or W, the gap in r²SCAN is typically 0 to 15% below the measured edge of absorption, by our tests."], "structure": {"cell": {"a": 7.67, "c": 10.978}, "sites": [["La", "4e", 0.1911, 0.6911, 0.262], ["Mo", "2a", 0, 0, 0], ["Mo", "4e", 0.2101, 0.7101, 0.6447], ["O", "4e", 0.1984, 0.6984, 0.4854], ["O", "4e", 0.3701, 0.8701, 0.6887], ["O", "8f", 0.0065, 0.7739, 0.7025], ["O", "8f", 0.0419, 0.8174, 0.0931]], "relaxed_in": "r²SCAN", "starting_structure": "a guess, made by putting other elements into another crystal's structure, and relaxing or resizing it with learned potentials"}, "values": {"bulk_modulus_GPa": 51.6, "shear_modulus_GPa": 22.1, "young_modulus_GPa": 58.0, "poisson_ratio": 0.31, "elastically_stable": true, "elastic_constants_GPa": {"C11": 89.6, "C12": 37.5, "C13": 32.3, "C33": 81.8, "C44": 18.3, "C66": 22.4}, "density_g_per_cm3": 3.9, "hydrostatic_bulk_modulus_GPa": 51.5, "bulk_modulus_bounds_GPa": [51.5, 51.7], "shear_modulus_bounds_GPa": [21.8, 22.4], "universal_anisotropy_index": 0.14, "bulk_over_shear_modulus": 2.33, "young_moduli_along_x_y_z_GPa": [68.9, 68.9, 65.4], "linear_compressibilities_along_x_y_z_per_TPa": [5.96, 5.96, 7.52], "longitudinal_sound_speed_km_per_s": 4.56, "transverse_sound_speed_km_per_s": 2.38, "mean_sound_speed_km_per_s": 2.66, "debye_temperature_K": 297, "minimum_lattice_thermal_conductivity_W_per_m_K": 0.73}, "measured": ["Measured on La2(MoO4)3 (C2/c): density 4.77 g/cm³ (289 K).", "Measured on La2(MoO4)3 (C2/c): density 4.77 g/cm³ (given as specific gravity).", "Measured on La2(MoO4)3 (tetragonal): density 4.77 g/cm³ (289 K)."], "ground_state": {"method": "r²SCAN", "program": "dft", "energy_above_hull_meV_per_atom": 16, "magnetic_order": "none"}, "notes_on_the_results": {"notes": ["The remaining notes are on the crystal's structure and ground state.", "The crystal lies 16 meV per atom above another structure of this formula, in space group C2/c."]}, "run_times": {"this_property": ["r²SCAN relaxation in a fixed cell for the elastic constants, 5 runs (34 atoms, 36 k-points): from 30 s (3 steps) to 83 s (6 steps) on 16 vCPUs (AMD EPYC), summing to 5.3 min."]}}